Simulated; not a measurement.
{"series": "Local modes of Mg_Hf–N_O(+2) across hosts", "what_changes": "the host", "about": "These values are gathered from the members' own records, and the series may have further members that aren't given here. A pair of members is compared in the methods that have both. The methods disagree on it if two put it in opposite orders, each by more than any stated margin, and it's otherwise too close to tell if one is within that margin. Signs are counted likewise. A percentage is null where the mean size is within the margin. Agreement between methods doesn't show that they're right.", "quantities": [{"quantity": "the harmonic wavenumber of the highest local vibrational mode of the defect's light atoms and their neighbours, in cm⁻¹", "methods_and_checks": ["Plane-wave PAW DFT in VASP, by finite displacements, in cells of 64 to 224 sites. Each method relaxes the defect itself, on one fixed lattice. A mode counts as local only outside the host's phonon bands, so a defect with none may still vibrate faster than one whose mode lies in a gap between them. Another method's value is for the mode that is highest in r²SCAN, though it may not be that method's own highest. It's r²SCAN's value times their ratio, which may be from a smaller cell or fewer k-points. A small v is a vacancy. For modes of heavier atoms, r²SCAN passed a check against 45 measured lines in semiconductors, with none in an oxide. It found no mode for one. Its harmonic values of the rest were 2.0% off on average and 9% at worst, and its changes between defects in one host were 8% off, with the right sign in 269 of the 270 that were over 3%. HSE06 was about 2% off, and PBEsol and RPBE 3 to 4% too low."], "members": [{"member": "Hf₀.₅Zr₀.₅O₂ in hafnia's polar orthorhombic form, with Hf and Zr in alternate (001) planes", "note": "In r²SCAN it lies 45% above the host's phonon bands. The light atom with the largest share is N (60%), which is nearest to O at 1.35 Å and O at 1.37 Å.", "r²SCAN": 1133.0, "HSE06": 1214.0, "PBEsol": 1120.0, "RPBE": 1093.0}, {"member": "monoclinic HfO₂", "note": "In r²SCAN it lies 44% above the host's phonon bands. The light atom with the largest share is N (53%), which is nearest to O at 1.32 Å and O at 1.38 Å.", "r²SCAN": 1178.0, "HSE06": 1264.0, "PBEsol": 1158.0, "RPBE": 1133.0}, {"member": "polar orthorhombic HfO₂", "note": "In r²SCAN it lies 43% above the host's phonon bands. The light atom with the largest share is N (60%), which is nearest to O at 1.35 Å and O at 1.37 Å.", "r²SCAN": 1128.0, "HSE06": 1208.0, "PBEsol": 1115.0, "RPBE": 1091.0}], "agreement": {"margin": 10.0, "all methods": {"on_each_member's_sign": {"agree": 3, "disagree": 0}, "on_each_pair's_order": {"agree": 2, "disagree": 0, "too_close_to_tell": 1}}, "HSE06 against r²SCAN": {"on_each_member's_sign": {"agree": 3, "disagree": 0}, "on_each_pair's_order": {"agree": 2, "disagree": 0, "too_close_to_tell": 1}, "mean_difference": 82.3, "mean_absolute_difference_as_percent_of_the_mean_size": 7.2, "mean_absolute_difference_in_changes_between_members_as_percent_of_their_mean_size": 12.0}, "PBEsol against r²SCAN": {"on_each_member's_sign": {"agree": 3, "disagree": 0}, "on_each_pair's_order": {"agree": 2, "disagree": 0, "too_close_to_tell": 1}, "mean_difference": -15.3, "mean_absolute_difference_as_percent_of_the_mean_size": 1.3, "mean_absolute_difference_in_changes_between_members_as_percent_of_their_mean_size": 14.0}, "RPBE against r²SCAN": {"on_each_member's_sign": {"agree": 3, "disagree": 0}, "on_each_pair's_order": {"agree": 2, "disagree": 0, "too_close_to_tell": 1}, "mean_difference": -40.7, "mean_absolute_difference_as_percent_of_the_mean_size": 3.5, "mean_absolute_difference_in_changes_between_members_as_percent_of_their_mean_size": 16.0}}}]}